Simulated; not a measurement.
{"series": "Local modes of Mg on a site of Si paired with another defect, in 4H-SiC", "what_changes": "the partner, with the pair's charge", "about": "These values are gathered from the members' own records, and the series may have further members that aren't given here. A pair of members is compared in the methods that have both. The methods disagree on it if two put it in opposite orders, each by more than any stated margin, and it's otherwise too close to tell if one is within that margin. Signs are counted likewise. A percentage is null where the mean size is within the margin. Agreement between methods doesn't show that they're right.", "quantities": [{"quantity": "the harmonic wavenumber of the highest local vibrational mode of the defect's light atoms and their neighbours, in cm⁻¹", "methods_and_checks": ["Plane-wave PAW DFT in VASP, by finite displacements, in cells of 64 to 224 sites. Each method relaxes the defect itself, on one fixed lattice. A mode counts as local only outside the host's phonon bands, so a defect with none may still vibrate faster than one whose mode lies in a gap between them. Another method's value is for the mode that is highest in r²SCAN, though it may not be that method's own highest. It's r²SCAN's value times their ratio, which may be from a smaller cell or fewer k-points. A small v is a vacancy. For modes of heavier atoms, r²SCAN passed a check against 45 measured lines in semiconductors, with none in an oxide. It found no mode for one. Its harmonic values of the rest were 2.0% off on average and 9% at worst, and its changes between defects in one host were 8% off, with the right sign in 269 of the 270 that were over 3%. HSE06 was about 2% off, and PBEsol and RPBE 3 to 4% too low."], "members": [{"member": "Mg_Si–v_C(-1)", "note": "In r²SCAN it lies in the gap between the host's phonon bands, from 627 to 740 cm⁻¹. It's mostly a motion of the atoms about the light ones.", "r²SCAN": 701.0, "HSE06": 704.0, "PBEsol": 690.0, "RPBE": 694.0}, {"member": "Mg_Si–v_C(-2)", "note": "In r²SCAN it lies in the gap between the host's phonon bands, from 627 to 740 cm⁻¹. It's mostly a motion of the atoms about the light ones.", "r²SCAN": 700.0, "HSE06": 702.0, "PBEsol": 686.0, "RPBE": 690.0}, {"member": "Mg_Si–v_C(0)", "note": "In r²SCAN it lies in the gap between the host's phonon bands, from 627 to 740 cm⁻¹. It's mostly a motion of the atoms about the light ones.", "r²SCAN": 699.0, "HSE06": 701.0, "PBEsol": 683.0, "RPBE": 688.0}, {"member": "F_C–Mg_Si(+1)", "note": "In r²SCAN it lies 2% above the host's phonon bands, but so near them that the longest longitudinal optical waves, which the cell lacks, may reach it. It's mostly a motion of the atoms about the light ones. It's sensitive to the cell's size.", "r²SCAN": 973.0, "PBEsol": 955.0}, {"member": "Mg_Si–F_i(+1)", "note": "In r²SCAN it lies in the gap between the host's phonon bands, from 627 to 740 cm⁻¹. It's mostly a motion of the atoms about the light ones. Its spin is undecided.", "r²SCAN": 699.0, "HSE06": 713.0, "PBEsol": 679.0, "RPBE": 686.0}, {"member": "Mg_Si–Mg_Si(-1)", "note": "In r²SCAN it lies in the gap between the host's phonon bands, from 627 to 740 cm⁻¹. It's mostly a motion of the atoms about the light ones. Its spin is undecided. A small gap between its levels may soften it.", "r²SCAN": 708.0, "HSE06": 723.0, "PBEsol": 671.0, "RPBE": 678.0}, {"member": "Mg_Si–Si_C(-1)", "note": "In r²SCAN it lies 1% above the host's phonon bands, but so near them that the longest longitudinal optical waves, which the cell lacks, may reach it. It's mostly a motion of the atoms about the light ones.", "r²SCAN": 968.0, "HSE06": 974.0, "PBEsol": 951.0, "RPBE": 957.0}, {"member": "Mg_Si–Si_C(0)", "note": "In r²SCAN it lies in the gap between the host's phonon bands, from 627 to 740 cm⁻¹. It's mostly a motion of the atoms about the light ones.", "r²SCAN": 691.0, "HSE06": 697.0, "PBEsol": 678.0, "RPBE": 685.0}, {"member": "Mg_Si–P_C(+1)", "note": "In r²SCAN it lies in the gap between the host's phonon bands, from 627 to 740 cm⁻¹. It's mostly a motion of the atoms about the light ones. Its spin is undecided.", "r²SCAN": 716.0, "HSE06": 734.0, "RPBE": 703.0}, {"member": "Mg_Si–P_C(+2)", "note": "In r²SCAN no such mode was found. Its spin is undecided."}, {"member": "Mg_Si–P_C(-1)", "note": "In r²SCAN it lies 2% above the host's phonon bands, but so near them that the longest longitudinal optical waves, which the cell lacks, may reach it. It's mostly a motion of the atoms about the light ones.", "r²SCAN": 975.0, "HSE06": 980.0, "PBEsol": 959.0, "RPBE": 966.0}, {"member": "Mg_Si–P_C(0)", "note": "In r²SCAN it lies 1% above the host's phonon bands, but so near them that the longest longitudinal optical waves, which the cell lacks, may reach it. It's mostly a motion of the atoms about the light ones.", "r²SCAN": 970.0, "HSE06": 978.0, "PBEsol": 943.0, "RPBE": 950.0}, {"member": "Mg_Si–S_C(+1)", "note": "In r²SCAN it lies in the gap between the host's phonon bands, from 627 to 740 cm⁻¹. It's mostly a motion of the atoms about the light ones. A small gap between its levels may soften it.", "r²SCAN": 697.0}, {"member": "Mg_Si–S_C(0)", "note": "In r²SCAN it lies 2% above the host's phonon bands, but so near them that the longest longitudinal optical waves, which the cell lacks, may reach it. It's mostly a motion of the atoms about the light ones.", "r²SCAN": 978.0, "HSE06": 983.0, "PBEsol": 963.0, "RPBE": 969.0}, {"member": "Cl_C–Mg_Si(+1)", "note": "In r²SCAN it lies 1% above the host's phonon bands, but so near them that the longest longitudinal optical waves, which the cell lacks, may reach it. It's mostly a motion of the atoms about the light ones. Its form may be metastable in r²SCAN.", "r²SCAN": 969.0, "HSE06": 976.0, "PBEsol": 953.0, "RPBE": 959.0}, {"member": "Cl_C–Mg_Si(-1)", "note": "In r²SCAN it lies 1% above the host's phonon bands, but so near them that the longest longitudinal optical waves, which the cell lacks, may reach it. It's mostly a motion of the atoms about the light ones.", "r²SCAN": 966.0, "HSE06": 972.0, "PBEsol": 950.0, "RPBE": 955.0}, {"member": "Cl_C–Mg_Si(0)", "note": "In r²SCAN it lies 1% above the host's phonon bands, but so near them that the longest longitudinal optical waves, which the cell lacks, may reach it. It's mostly a motion of the atoms about the light ones.", "r²SCAN": 970.0, "HSE06": 977.0, "RPBE": 959.0}, {"member": "Mg_Si–Sc_Si(-1)", "note": "In r²SCAN it lies in the gap between the host's phonon bands, from 627 to 740 cm⁻¹. It's mostly a motion of the atoms about the light ones. Its spin is undecided.", "r²SCAN": 710.0, "HSE06": 714.0, "PBEsol": 690.0, "RPBE": 697.0}, {"member": "Mg_Si–Ti_Si(-1)", "note": "In r²SCAN it lies in the gap between the host's phonon bands, from 627 to 740 cm⁻¹. It's mostly a motion of the atoms about the light ones.", "r²SCAN": 705.0, "HSE06": 707.0, "PBEsol": 687.0, "RPBE": 693.0}, {"member": "Mg_Si–Ti_Si(-2)", "note": "In r²SCAN it lies 1% above the host's phonon bands, but so near them that the longest longitudinal optical waves, which the cell lacks, may reach it. It's mostly a motion of the atoms about the light ones.", "r²SCAN": 970.0, "HSE06": 975.0, "PBEsol": 952.0, "RPBE": 958.0}, {"member": "Mg_Si–Ti_Si(0)", "note": "In r²SCAN it lies in the gap between the host's phonon bands, from 627 to 740 cm⁻¹. It's mostly a motion of the atoms about the light ones. Its spin is undecided.", "r²SCAN": 688.0, "HSE06": 688.0, "PBEsol": 665.0, "RPBE": 672.0}, {"member": "Mg_Si–V_Si(+1)", "note": "In r²SCAN it lies in the gap between the host's phonon bands, from 627 to 740 cm⁻¹. It's mostly a motion of the atoms about the light ones.", "r²SCAN": 668.0, "HSE06": 664.0, "PBEsol": 653.0, "RPBE": 660.0}, {"member": "Mg_Si–V_Si(-1)", "note": "In r²SCAN it lies 1% above the host's phonon bands, but so near them that the longest longitudinal optical waves, which the cell lacks, may reach it. It's mostly a motion of the atoms about the light ones. Its form may be metastable in r²SCAN.", "r²SCAN": 968.0, "HSE06": 976.0, "PBEsol": 952.0, "RPBE": 958.0}, {"member": "Mg_Si–V_Si(-2)", "note": "In r²SCAN it lies in the gap between the host's phonon bands, from 627 to 740 cm⁻¹. It's mostly a motion of the atoms about the light ones.", "r²SCAN": 707.0, "HSE06": 707.0, "PBEsol": 690.0, "RPBE": 696.0}, {"member": "Mg_Si–V_Si(0)", "note": "In r²SCAN it lies in the gap between the host's phonon bands, from 627 to 740 cm⁻¹. It's mostly a motion of the atoms about the light ones. A small gap between its levels may soften it.", "r²SCAN": 705.0, "HSE06": 719.0, "RPBE": 691.0}, {"member": "Ga_Si–Mg_Si(-1)", "note": "In r²SCAN it lies in the gap between the host's phonon bands, from 627 to 740 cm⁻¹. It's mostly a motion of the atoms about the light ones. Its spin is undecided.", "r²SCAN": 705.0, "HSE06": 710.0, "PBEsol": 680.0, "RPBE": 688.0}, {"member": "Ga_Si–Mg_Si(0)", "note": "In r²SCAN it lies in the gap between the host's phonon bands, from 627 to 740 cm⁻¹. It's mostly a motion of the atoms about the light ones.", "r²SCAN": 665.0, "HSE06": 655.0, "PBEsol": 654.0, "RPBE": 661.0}, {"member": "As_Si–Mg_Si(+1)", "note": "In r²SCAN it lies in the gap between the host's phonon bands, from 627 to 740 cm⁻¹. It's mostly a motion of the atoms about the light ones.", "r²SCAN": 700.0, "HSE06": 702.0, "PBEsol": 675.0, "RPBE": 685.0}, {"member": "As_Si–Mg_Si(-1)", "note": "In r²SCAN it lies 2% above the host's phonon bands, but so near them that the longest longitudinal optical waves, which the cell lacks, may reach it. It's mostly a motion of the atoms about the light ones. Its form may be metastable in r²SCAN.", "r²SCAN": 971.0, "HSE06": 977.0, "PBEsol": 954.0, "RPBE": 960.0}], "agreement": {"margin": 10.0, "all methods": {"on_each_member's_sign": {"agree": 27, "disagree": 0}, "on_each_pair's_order": {"agree": 221, "disagree": 5, "too_close_to_tell": 122}}, "HSE06 against r²SCAN": {"on_each_member's_sign": {"agree": 26, "disagree": 0}, "on_each_pair's_order": {"agree": 215, "disagree": 0, "too_close_to_tell": 110}, "mean_difference": 5.23, "mean_absolute_difference_as_percent_of_the_mean_size": 0.8, "mean_absolute_difference_in_changes_between_members_as_percent_of_their_mean_size": 4.5}, "RPBE against r²SCAN": {"on_each_member's_sign": {"agree": 26, "disagree": 0}, "on_each_pair's_order": {"agree": 210, "disagree": 0, "too_close_to_tell": 115}, "mean_difference": -12.1, "mean_absolute_difference_as_percent_of_the_mean_size": 1.5, "mean_absolute_difference_in_changes_between_members_as_percent_of_their_mean_size": 3.6}, "PBEsol against r²SCAN": {"on_each_member's_sign": {"agree": 24, "disagree": 0}, "on_each_pair's_order": {"agree": 176, "disagree": 0, "too_close_to_tell": 100}, "mean_difference": -18.4, "mean_absolute_difference_as_percent_of_the_mean_size": 2.3, "mean_absolute_difference_in_changes_between_members_as_percent_of_their_mean_size": 4.1}}}]}